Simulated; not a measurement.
{"property": "nucleation of a metal on a surface: a small cluster, flat against heaped", "metal": "Fe", "atoms": 5, "substrate": "monolayer WSe₂", "series": ["Fe clusters on monolayer WSe₂, by the number of atoms", "Clusters of 5 atoms on monolayer WSe₂, by the metal", "Clusters of 5 Fe atoms, by the substrate"], "slab": "It's one free-standing layer. Its cell has 48 atoms.", "method": "Plane-wave PAW DFT, with a dipole correction, a 2×2 k-mesh and 0.03 eV of Gaussian smearing, from which the energies are extrapolated to none. r²SCAN+rVV10 (cutoff 510 eV) chose the structures. PBEsol (420 eV) and rev-vdW-DF2 (420 eV) relaxed those again wherever they give a value, with no wider search. Each of these has its own lattice constant. In the DFT code each final energy had a search for lower electronic states with collinear spins, which doesn't try every magnetic order. There is no spin–orbit, zero-point or thermal term, and no vibrations were calculated. The free atom is in each method's lowest state, which needn't be the real atom's.", "search": "The learned potentials PET-MAD-S v1.6.0 and PET-OMat-S v1.0.0 (with D3) and a third one relaxed 470 random, grown and altered starts, and any that split or came within 4.3 Å of its periodic image was dropped. r²SCAN+rVV10 at 450 eV on a 1×1 k-mesh shifted off Γ began to relax 19 of their low structures, and went on with 8, of which 2 had the full settings. A potential also chose some of the relaxations' steps, but every structure here ends on DFT's own forces (at most 0.06 eV/Å, or 0.08 in the other relaxed methods).", "definitions": "A cluster is heaped if an atom sits on top of others, or stands over 1.2 Å above one and clearly further from the slab, so an upright one counts. Any other is called flat, and can be tilted, puckered or even three-dimensional. Either may be a saddle. One under which a bond of the slab has parted counts apart, as reacted. Reactions, alloying and defects weren't searched for. But for their difference, the energies are of the lower of flat and heaped, and a positive binding is a gain.", "known_errors": "This method missed our own marks against measurements. In r²SCAN+rVV10, dimers' binding on metals had a median error of 47% (0.09 eV; always guessing the measured median gives 34%), too strong in 6 of 14, with the right sign in 10 of 11 changes over 0.1 eV. Lone atoms' binding, nearly all on metals, had a median error of 26% (0.53 eV; always guessing the measured median gives 15%), too strong in 21 of 26, with the right sign in 48 of 62 changes over 0.1 eV. Whether the flat cluster of six is the lower gave the observed wetting in 50 of 59 pairs, and wrongly said 'wets' in 9 and 'does not wet' in 0, while guessing that metals alone are wetted gets 50. No nitride, silica or passivated face was among these. A search of twice the effort from another seed, on 25 random pairs of this sort, ended over 0.1 eV lower for 8 of 129 structures and as much higher for 1 (by at most 1.2 eV, or 11% of that one's binding against free atoms). It found 6 forms that the first hadn't, and missed 3. With a denser mesh (and a metal one layer thicker) or a wider sheet, the binding per atom of 12 clusters of four against free atoms moved by at most 0.09 eV (2%). Heaped less flat moved by at most 0.11 eV (10% of its mean size), but for one case whose new search missed the lowest heap, by 2.0 eV.", "doubts": ["Some of these results are doubtful; see the notes after them."], "energies_eV": {"heaped less flat, for the whole cluster (positive if flat is lower)": {"r²SCAN+rVV10": -1.0, "PBEsol": -1.19, "rev-vdW-DF2": -0.98}, "binding per atom, against lone adatoms": {"r²SCAN+rVV10": 1.3, "PBEsol": 1.14, "rev-vdW-DF2": 1.25}, "binding of the last atom, against a lone adatom": {"r²SCAN+rVV10": 2.17, "PBEsol": 1.42, "rev-vdW-DF2": 1.62}, "energy per atom over the bulk metal": {"r²SCAN+rVV10": 2.31, "PBEsol": 2.4, "rev-vdW-DF2": 2.24}, "binding per atom, against free atoms": {"r²SCAN+rVV10": 2.57, "PBEsol": 3.26, "rev-vdW-DF2": 2.79}, "binding against two clusters, of 3 and 2 atoms": {"r²SCAN+rVV10": 3.35, "PBEsol": 2.92, "rev-vdW-DF2": 2.8}}, "agreement_on_the_sign": {"heaped less flat, for the whole cluster (positive if flat is lower)": "all 3 methods agree", "binding per atom, against lone adatoms": "all 3 methods agree"}, "structures_in_r²SCAN+rVV10": {"surface_cell_ang": [[13.2, 0.0], [6.6, 11.43]], "flat": {"shape": "planar", "raised_atoms": 0, "distances_between_neighbours_ang": [2.29, 2.29, 2.34, 2.36, 2.36, 2.38, 2.39], "each_atom's_nearest_in_the_slab_ang": ["Se 2.75", "Se 2.48", "Se 2.48", "Se 2.48", "Se 2.48"], "heights_over_the_clean_slab's_highest_atom_but_H_ang": [2.76, 2.42, 2.42, 2.12, 2.11], "largest_move_of_a_slab_atom_but_H_ang": 0.09, "bader_charge_e": 0.85, "atoms'_Hirshfeld_moments_muB": [3.3, 3.3, 3.3, 3.2, 3.2], "moment_of_the_cell_muB": 16.0, "highest_filled_and_lowest_empty_level_on_the_mesh_from_the_vacuum_eV": [-3.92, -3.5], "binding_within_the_cluster_lifted_off_and_frozen_eV": 9.2, "binding_of_that_frozen_cluster_to_the_slab_eV": 2.66, "distance_to_its_periodic_image_ang": 8.7, "atoms_from_its_middle_ang": ["Fe 0.00 0.85 0.39", "Fe 1.16 -1.21 0.05", "Fe -1.18 -1.20 0.06", "Fe 2.27 0.77 -0.25", "Fe -2.26 0.79 -0.25"], "nearest_slab_atoms_ang": ["Se 1.63 -1.40 -2.37", "Se -3.32 1.48 -2.40", "Se -1.64 -1.40 -2.37", "Se 3.30 1.47 -2.40", "Se -0.01 1.47 -2.28"]}, "heaped": {"shape": "three-dimensional", "raised_atoms": 1, "distances_between_neighbours_ang": [2.31, 2.31, 2.31, 2.35, 2.35, 2.37, 2.37, 2.37, 2.72], "each_atom's_nearest_in_the_slab_ang": ["Se 2.48, Se 2.48, Se 2.51", "Se 2.76", "Se 4.17", "Se 2.43", "Se 2.43"], "heights_over_the_clean_slab's_highest_atom_but_H_ang": [1.52, 2.53, 3.77, 2.42, 2.42], "largest_move_of_a_slab_atom_but_H_ang": 0.1, "bader_charge_e": 0.77, "atoms'_Hirshfeld_moments_muB": [2.7, 3.4, 3.3, 3.2, 3.2], "moment_of_the_cell_muB": 16.0, "highest_filled_and_lowest_empty_level_on_the_mesh_from_the_vacuum_eV": [-4.02, -3.42], "binding_within_the_cluster_lifted_off_and_frozen_eV": 10.77, "binding_of_that_frozen_cluster_to_the_slab_eV": 2.09, "distance_to_its_periodic_image_ang": 9.5, "atoms_from_its_middle_ang": ["Fe -0.92 0.53 -1.01", "Fe 1.27 -0.73 0.00", "Fe -0.48 0.28 1.24", "Fe -0.86 -1.63 -0.11", "Fe 0.99 1.55 -0.12"], "nearest_slab_atoms_ang": ["Se 0.73 1.59 -2.53", "Se -1.01 -1.43 -2.53", "Se -2.68 1.55 -2.48", "Se 2.28 -1.31 -2.49", "W -1.00 0.58 -4.15"]}}, "lone_adatom": {"binding_against_the_free_atom_eV": {"r²SCAN+rVV10": 1.28, "PBEsol": 2.13, "rev-vdW-DF2": 1.54}, "in_r²SCAN+rVV10": {"each_atom's_nearest_in_the_slab_ang": ["Se 2.25, Se 2.25, Se 2.25"], "heights_over_the_clean_slab's_highest_atom_but_H_ang": [1.01], "largest_move_of_a_slab_atom_but_H_ang": 0.19, "bader_charge_e": 0.52, "atoms'_Hirshfeld_moments_muB": [2.3], "moment_of_the_cell_muB": 2.0, "highest_filled_and_lowest_empty_level_on_the_mesh_from_the_vacuum_eV": [-4.3, -3.41]}}, "free_atom's_unpaired_electrons": {"r²SCAN+rVV10": 4.0, "PBEsol": 4.0, "rev-vdW-DF2": 4.0, "HSE06+D3(BJ)": 4.0}, "bulk_metal_cohesive_energy_eV": {"r²SCAN+rVV10": 4.88, "PBEsol": 5.66, "rev-vdW-DF2": 5.03}, "clean_slab_in_r²SCAN+rVV10": {"band_edges_from_the_vacuum_on_a_3x3_mesh_through_Gamma_eV": [-5.35, -3.64]}, "other_runs": "Those of the lone adatom, the clean slab and the other references are in this pair's record of two atoms, and each smaller cluster's in its own.", "notes_on_the_results": {"doubts": ["With 2 Fe a reacted structure lies lower in r²SCAN+rVV10, so the intact ones that the energies use are only metastable."]}, "run_times": ["relaxations with a learned potential, and not DFT, 5 runs (53 atoms): 1 to 13 s each on one shared H100.", "search for a cluster's structures on the learned potential PET-MAD-S v1.6.0 (53 atoms): 163 s on 8 vCPUs (Intel Xeon).", "search for a cluster's structures on the learned potential PET-OMat-S v1.0.0 (53 atoms): 388 s on 8 vCPUs (AMD EPYC).", "r²SCAN+rVV10 points of a first look at a cluster, in the DFT code, 5 runs (53 atoms): 172 to 597 s each on 8 vCPUs (AMD EPYC 9755, Intel Xeon).", "r²SCAN+rVV10 points of a first look at a cluster (first steps chosen on PET-MAD-S v1.6.0, corrected to them), in the DFT code, 9 runs (53 atoms): 171 to 628 s each on 8 vCPUs (AMD EPYC, AMD EPYC 9755, Intel Xeon).", "r²SCAN+rVV10 points of a first look at a cluster (first steps chosen on PET-OMat-S v1.0.0, corrected to them), in the DFT code, 5 runs (53 atoms): 213 to 548 s each on 8 vCPUs (AMD EPYC 9755, Intel Xeon).", "r²SCAN+rVV10 points that relax a cluster (first steps chosen on PET-MAD-S v1.6.0, corrected to them), in the DFT code, 3 runs (53 atoms): 722 to 1,088 s each on 8 vCPUs (Intel Xeon).", "r²SCAN+rVV10 points that relax a cluster, in the DFT code, 3 runs (53 atoms): 257 to 493 s each on 8 vCPUs (AMD EPYC 9755, Intel Xeon).", "r²SCAN+rVV10 points that relax a cluster (first steps chosen on PET-OMat-S v1.0.0, corrected to them), in the DFT code, 2 runs (53 atoms): 102 to 858 s each on 8 vCPUs (AMD EPYC, AMD EPYC 9755).", "r²SCAN+rVV10 points that relax a cluster, with the search for lower states (first steps chosen on PET-MAD-S v1.6.0, corrected to them), in the DFT code (53 atoms): 3,095 s on 16 vCPUs (Intel Xeon).", "r²SCAN+rVV10 points that relax a cluster, with the search for lower states, in the DFT code (53 atoms): 1,975 s on 16 vCPUs (Intel Xeon).", "PBEsol points that relax a cluster, with the search for lower states (first steps chosen on PET-MAD-S v1.6.0, corrected to them), in the DFT code (53 atoms): 599 s on 16 vCPUs (Intel Xeon).", "rev-vdW-DF2 points that relax a cluster, with the search for lower states (first steps chosen on PET-MAD-S v1.6.0, corrected to them), in the DFT code (53 atoms): 1,116 s on 16 vCPUs (Intel Xeon).", "r²SCAN+rVV10 single points of a cluster lifted off its slab, with the search for lower states, in the DFT code, 2 runs (5 atoms): 874 to 1,664 s each on 8 vCPUs (AMD EPYC 9755, Intel Xeon).", "PBEsol points that relax a cluster, with the search for lower states, in the DFT code (53 atoms): 389 s on 16 vCPUs (AMD EPYC).", "rev-vdW-DF2 points that relax a cluster, with the search for lower states, in the DFT code (53 atoms): 708 s on 16 vCPUs (Intel Xeon 6975P-C)."]}